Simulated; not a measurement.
{"formula": "Ti3Mn2Si3", "space_group": "Cmcm", "property": "Bader charges", "method": {"name": "r²SCAN, with Bader's analysis of the density", "program": "our DFT code", "known_error": "In our tests on over 100 crystals, our DFT code's and VASP's mean charges of an element differed by 0.01 e in the median, and by about 0.3 e at most, in perchlorates, where our DFT code's match a calculation with all the electrons."}, "notes": ["Sites are numbered by element in the order of the structure's list, and are given only where an element's atoms differ by 0.05 e or more.", "A Bader charge is not an oxidation state: in a salt it's usually smaller, and in an alloy it also counts how the atoms share the space.", "Our own script averages the atoms' charges, and gives any maximum of the density on a bond between two like atoms of a non-metal or metalloid to those atoms.", "Electrons between the atoms, as in an electride, count as an atom's unless the density has a maximum there.", "The remaining notes are on the crystal's structure and ground state.", "r²SCAN can give a metal moments that are too large, or that the real one lacks, and can choose the wrong order."], "values": {"mean_charges_e": {"Ti": 1.31, "Mn": -0.09, "Si": -1.25}, "charges_of_unlike_sites_e": {"Si1": -1.56, "Si2": -1.09}, "mean_basin_volumes_Å3": {"Ti": 11.1, "Mn": 13.2, "Si": 18.5}}, "structure": {"cell": {"a": 3.61, "b": 10.262, "c": 12.442}, "sites": [["Ti", "4c", 0, 0.1496, 0.25], ["Ti", "8f", 0, 0.4317, 0.1154], ["Mn", "8f", 0, 0.2716, 0.5841], ["Si", "4c", 0, 0.8501, 0.25], ["Si", "8f", 0, 0.0985, 0.0441]], "relaxed_in": "r²SCAN", "starting_structure": "a guess, made by putting other elements into a known structure and scaling its cell"}, "ground_state": {"method": "r²SCAN", "program": "our DFT code", "energy_above_hull_meV_per_atom": 86, "magnetic_order": "antiferromagnetic"}, "run_times": {"this_property": ["Our DFT code, r²SCAN single point with Bader charges (32 atoms, 198 k-points, spin-polarised): 3.1 min on 16 vCPUs (Intel Xeon)."]}}